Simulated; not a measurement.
{"formula": "Hf6RuSi2", "space_group": "P-62m", "property": "plasma frequency and Fermi velocity", "method": {"name": "r²SCAN", "program": "The DFT code and BoltzTraP2 26.3.1", "known_error": "In our tests on 28 metals, its plasma frequencies missed the measured ones by 13% in the median and were mostly too high, most of all in the magnets Fe and FeSn, at 1.7 and 2.6 times the measured."}, "notes": ["BoltzTraP2 interpolated the bands from 660 irreducible k-points. The sums over the Fermi surface are at 300 K, without spin–orbit coupling. The plasma frequency is Drude's, unscreened. All electrons are taken to have one mean free path λ, which isn't calculated. Correlations that make electrons heavier are left out."], "structure": {"cell": {"a": 7.561, "c": 3.449}, "sites": [["Hf", "3f", 0.4082, 0, 0], ["Hf", "3g", 0.7397, 0, 0.5], ["Ru", "1a", 0, 0, 0], ["Si", "2d", "1/3", "2/3", 0.5]], "relaxed_in": "r²SCAN", "starting_structure": "a guess, made by putting other elements into a structure that a learned potential had relaxed, and scaling its cell"}, "values": {"plasma_frequency_eV": 3.49, "rms_fermi_velocity_1e5_m_per_s": 2.97, "resistivity_times_mean_free_path_1e-16_ohm_m2": 13.4, "lowest_plasma_frequency_eV": 2.58, "highest_plasma_frequency_eV": 4.83, "resistivity_times_mean_free_path_along_best_axis_1e-16_ohm_m2": 7.52, "resistivity_times_mean_free_path_along_worst_axis_1e-16_ohm_m2": 21.9}, "ground_state": {"method": "r²SCAN", "program": "dft", "energy_above_hull_meV_per_atom": 161, "magnetic_order": "none"}, "notes_on_the_results": {"notes": ["The plasma frequency is 2.58 eV in the ab plane and 4.83 along c, with a root mean square of 3.49. On their own k-mesh, these sums have 1.00 states per eV and atom at the Fermi level.", "The resistivity times λ is 21.9 × 10⁻¹⁶ Ω m² in the ab plane and 7.52 along c, with a harmonic mean of 13.4."]}, "run_times": {"this_property": ["r²SCAN single point with band energies, 2 runs (9 atoms, 324 k-points): 36 s (bands at 56 k-points) and 50 s (bands at 120 k-points) on 4 vCPUs (AMD EPYC).", "r²SCAN single point with band energies, 5 runs (9 atoms, 324 k-points): from 22 s (bands at 266 k-points) to 38 s (bands at 660 k-points) on 16 vCPUs (AMD EPYC), summing to 2.6 min.", "BoltzTraP2, band interpolation and Boltzmann transport, 4 runs (9 atoms): from 4 s (8 bands, 56 irreducible k-points) to 7 s (9 bands, 660 irreducible k-points) on 4 vCPUs (AMD EPYC), summing to 19 s.", "Together these used 48 vCPU-minutes."]}}